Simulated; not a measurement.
{"formula": "CuTa4Se8", "space_group": "P6_3/mmc", "property": "orbital make-up of the electronic states", "method": {"name": "r²SCAN, with Löwdin's projections of the states", "program": "our DFT code", "known_error": "In our tests on 61 crystals, our DFT code and VASP agreed within 0.05 eV on a centre and 1 point on a share nine times in ten, but another choice of orbitals often changes a share by 10 to 60% of itself, and typically moves a centre by 0.1 eV, or by 0.3 for an early metal's d and 0.7 for a metal's p."}, "notes": ["Our DFT code projects the states on free atoms' orbitals, made orthogonal by Löwdin's method, and our own script averages over energy, so counts and shares are approximate.", "A shell's centre is the mean energy of the middle 80% of its filled states, over all its element's atoms, and its marks are the means around their 10% and 90% points. Its count includes its share of the bonds, so a formally empty shell has one too.", "Energies are from the Fermi level, and states are counted down to −12 eV, or −17 for Ta 5d and Se 4p. A shell may have gaps between its marks, so its centre is a mean and needn't be a level. Weight in a distant band can pull a mark far out, and the centre too.", "Densities of states are of both spins, and are converged to about 5%, except beside narrow peaks and in dips. Those at the Fermi level are averaged over about 0.1 eV, so beside a steep edge they take in its tail.", "The rest of the states lies in shells that aren't named, such as most elements' outer s, or in no orbital, as between the atoms. Most metals' empty p shells aren't projected on, so their neighbours' counts and shares take in part of that weight.", "These states are calculated without spin–orbit coupling, which would split Se 4p and Ta 5d."], "values": {"filled_shells": {"Cu 3d": {"electrons_per_atom": 9.7, "centre_eV": -2.3, "lower_mark_eV": -3.8, "upper_mark_eV": -1.0}, "Ta 5d": {"electrons_per_atom": 3.9, "centre_eV": -2.86, "lower_mark_eV": null, "upper_mark_eV": -0.3}, "Se 4p": {"electrons_per_atom": 4.4, "centre_eV": -3.5, "lower_mark_eV": -5.7, "upper_mark_eV": -1.4}}, "states_at_the_fermi_level_per_eV_per_atom": 0.37, "mean_states_per_eV_per_atom_in_ranges_from_the_fermi_level": {"−1.5 to 0 eV": 0.54, "−0.3 to 0 eV": 0.51, "0 to 0.3 eV": 0.29, "0 to 1.5 eV": 0.15}, "shares_at_the_fermi_level_percent": {"Ta 5d": 66, "Se 4p": 23, "Cu 3d": 5, "the rest": 6}, "states_at_the_fermi_level_per_eV_per_atom_of_its_element": {"Cu 3d": 0.23, "Ta 5d": 0.79, "Se 4p": 0.14}}, "structure": {"cell": {"a": 6.962, "c": 12.885}, "sites": [["Cu", "2a", 0, 0, 0], ["Ta", "2b", 0, 0, 0.25], ["Ta", "6h", 0.4894, 0.9788, 0.25], ["Se", "4f", "1/3", "2/3", 0.1146], ["Se", "12k", 0.1694, 0.3388, 0.6241]], "relaxed_in": "r²SCAN", "starting_structure": "a guess, made by putting other elements into another crystal's structure, and relaxing or resizing it with learned potentials"}, "ground_state": {"method": "r²SCAN", "program": "our DFT code", "energy_above_hull_meV_per_atom": 10, "magnetic_order": "none"}, "notes_on_the_results": {"notes": ["Part of Ta 5d lies far down, among the s bands, which pull its lower mark down to −8.6 eV, so that isn't given as a value.", "Within 1.5 eV of the Fermi level the density of states, per eV and atom and averaged over about 0.1 eV, is highest (1.16) at −0.35 eV. It stays above half of that from −0.53 to −0.23 eV. Unaveraged, it is under 0.002, as in a gap or a very light band, from about +1.12 to +1.57 eV."]}, "run_times": {"this_property": ["Our DFT code, r²SCAN single point with density of states (26 atoms, 108 k-points, 605-point k-mesh for the density of states): 90 s on 16 vCPUs (Intel Xeon)."]}}